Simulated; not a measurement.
{"formula": "FrPtSb", "space_group": "P2_1/c", "property": "Bader charges", "method": {"name": "r²SCAN+rVV10, with Bader's analysis of the density", "program": "our DFT code", "known_error": "In our tests on over 100 crystals, our DFT code's and VASP's mean charges of an element differed by 0.01 e in the median, and by about 0.3 e at most, in perchlorates, where our DFT code's match a calculation with all the electrons."}, "notes": ["A Bader charge is not an oxidation state: in a salt it's usually smaller, and in an alloy it also counts how the atoms share the space.", "Our own script averages the atoms' charges, and gives any maximum of the density on a bond between two like atoms of a non-metal or metalloid to those atoms.", "Electrons between the atoms, as in an electride, count as an atom's unless the density has a maximum there.", "The values leave out spin–orbit coupling.", "The remaining notes are on the crystal's structure and ground state.", "Nearly all the compounds of Fr from which the hull is built are copies of like elements' compounds, so a missing competing phase is likelier than usual."], "structure": {"cell": {"a": 7.669, "b": 7.491, "c": 8.121, "beta": 116.12}, "sites": [["Fr", "4e", 0.1675, 0.1385, 0.3985], ["Pt", "4e", 0.4399, 0.6159, 0.3389], ["Sb", "4e", 0.3158, 0.6442, 0.5865]], "relaxed_in": "r²SCAN+rVV10", "starting_structure": "a guess, made by putting other elements into another crystal's structure, with its cell estimated from like compounds, by learned potentials and a fit to DFT's volumes"}, "values": {"mean_charges_e": {"Fr": 0.74, "Pt": -0.87, "Sb": 0.13}, "mean_basin_volumes_Å3": {"Fr": 41.4, "Pt": 29.9, "Sb": 33.4}}, "ground_state": {"method": "r²SCAN+rVV10", "program": "our DFT code", "energy_above_hull_meV_per_atom": 0, "magnetic_order": "none"}, "run_times": {"this_property": ["Our DFT code, r²SCAN+rVV10 single point with Bader charges (12 atoms, 252 k-points): 48 s on 16 vCPUs (Intel Xeon)."]}}